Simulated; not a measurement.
{"series": "Adsorption of compounds of Al on amorphous Si₂N₂O with 1.7 NH₂, 3.4 OH and 3.4 NH per nm²", "what_changes": "the ligands", "about": "These values are gathered from the members' own records, and the series may have further members that aren't given here. A pair of members is compared in the methods that have both. The methods disagree on it if two put it in opposite orders, each by more than any stated margin, and it's otherwise too close to tell if one is within that margin. Signs are counted likewise. A percentage is null where the mean size is within the margin. Agreement between methods doesn't show that they're right.", "quantities": [{"quantity": "adsorption energy, in eV", "methods_and_checks": ["Plane-wave PAW DFT, with one adsorbate in a periodic slab's cell. A learned potential proposed the poses, r²SCAN+rVV10 relaxed the best, and the other functionals took its lowest structure, which they relaxed again on metals and left as it was elsewhere, so another form may be lower in them. Each value is for the lowest structure found in which the adsorbate stays whole, counted from the clean slab and the free adsorbate, and is negative for binding. A member that reacted in every start, or in effect in its lowest structure, is missing. Reactions weren't searched for and no barrier was calculated, so a member with no remark on a lower product may be only metastable too. Members can also differ in their cell, as each one's coverage shows, and unlike surfaces in their slab's thickness and in how fully they're ended."], "members": [{"member": "AlCl3", "note": "0.8 per nm²; Al bonded to the surface's O at 1.76 Å, hydrogen-bonded, with 1 O–H bond of the slab opened; counted from a metastable form of the clean slab; counted from the monomer, though its vapour can be largely dimers; its class is unchecked against measurements", "r²SCAN+rVV10": -2.35, "rev-vdW-DF2": -2.13, "RPBE-D3": -2.08, "HSE06-D3": -2.38, "ωB97M-V": -2.34}, {"member": "AlMe2Cl", "note": "0.8 per nm²; Al bonded to the surface's O at 1.91 Å, hydrogen-bonded; counted from a metastable form of the clean slab; counted from the monomer, though its vapour can be largely dimers; its class is unchecked against measurements", "r²SCAN+rVV10": -1.64, "rev-vdW-DF2": -1.43, "RPBE-D3": -1.35, "HSE06-D3": -1.7, "ωB97M-V": -1.6}, {"member": "AlMe3", "note": "0.8 per nm²; Al bonded to the surface's O at 1.96 Å; counted from a metastable form of the clean slab; counted from the monomer, though its vapour can be largely dimers; its class is unchecked against measurements", "r²SCAN+rVV10": -1.43, "rev-vdW-DF2": -1.23, "RPBE-D3": -1.18, "HSE06-D3": -1.47, "ωB97M-V": -1.38}], "agreement": {"margin": 0.05, "all methods": {"on_each_member's_sign": {"agree": 3, "disagree": 0}, "on_each_pair's_order": {"agree": 3, "disagree": 0}}, "rev-vdW-DF2 against r²SCAN+rVV10": {"on_each_member's_sign": {"agree": 3, "disagree": 0}, "on_each_pair's_order": {"agree": 3, "disagree": 0}, "mean_difference": 0.21, "mean_absolute_difference_as_percent_of_the_mean_size": 11.6, "mean_absolute_difference_in_changes_between_members_as_percent_of_their_mean_size": 2.2}, "RPBE-D3 against r²SCAN+rVV10": {"on_each_member's_sign": {"agree": 3, "disagree": 0}, "on_each_pair's_order": {"agree": 3, "disagree": 0}, "mean_difference": 0.27, "mean_absolute_difference_as_percent_of_the_mean_size": 14.9, "mean_absolute_difference_in_changes_between_members_as_percent_of_their_mean_size": 4.3}, "HSE06-D3 against r²SCAN+rVV10": {"on_each_member's_sign": {"agree": 3, "disagree": 0}, "on_each_pair's_order": {"agree": 3, "disagree": 0}, "mean_difference": -0.0433, "mean_absolute_difference_as_percent_of_the_mean_size": 2.4, "mean_absolute_difference_in_changes_between_members_as_percent_of_their_mean_size": 3.3}, "ωB97M-V against r²SCAN+rVV10": {"on_each_member's_sign": {"agree": 3, "disagree": 0}, "on_each_pair's_order": {"agree": 3, "disagree": 0}, "mean_difference": 0.0333, "mean_absolute_difference_as_percent_of_the_mean_size": 1.8, "mean_absolute_difference_in_changes_between_members_as_percent_of_their_mean_size": 4.3}}}]}